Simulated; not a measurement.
{"series": "Adsorption of the compounds MMe3 on GaN(0001), with three Cl for every four top Ga atoms", "what_changes": "the central atom M", "about": "These values are gathered from the members' own records, and the series may have further members that aren't given here. A pair of members is compared in the methods that have both. The methods disagree on it if two put it in opposite orders, each by more than any stated margin, and it's otherwise too close to tell if one is within that margin. Signs are counted likewise. A percentage is null where the mean size is within the margin. Agreement between methods doesn't show that they're right.", "quantities": [{"quantity": "adsorption energy, in eV", "methods_and_checks": ["Plane-wave PAW DFT, with one adsorbate in a periodic slab's cell. A learned potential proposed the poses, r²SCAN+rVV10 relaxed the best, and the other functionals took its lowest structure, which they relaxed again on metals and left as it was elsewhere, so another form may be lower in them. Each value is for the lowest structure found in which the adsorbate stays whole, counted from the clean slab and the free adsorbate, and is negative for binding. A member that reacted in every start, or in effect in its lowest structure, is missing. Reactions weren't searched for and no barrier was calculated, so a member with no remark on a lower product may be only metastable too. Members can also differ in their cell, as each one's coverage shows, and unlike surfaces in their slab's thickness and in how fully they're ended."], "members": [{"member": "AlMe3", "note": "1.0 per nm²; C bonded to the surface's Ga at 1.99 Å, with 2 Ga–Cl bonds of the slab opened; counted from the monomer, though its vapour can be largely dimers; the search also met a lower product of a reaction, at -1.12 eV in r²SCAN+rVV10; its class is unchecked against measurements", "r²SCAN+rVV10": -0.94, "rev-vdW-DF2": -0.66, "HSE06-D3": -1.1, "ωB97M-V": -1.05}, {"member": "GaMe3", "note": "1.0 per nm²; C bonded to the surface's Ga at 1.99 Å, with 1 Ga–C bond much stretched, with 3 Ga–Cl bonds of the slab opened; the search also met a lower product of a reaction, at -0.85 eV in r²SCAN+rVV10; its class is unchecked against measurements; its own record has a doubt", "rev-vdW-DF2": -0.46, "RPBE-D3": -0.52, "HSE06-D3": -0.86, "ωB97M-V": -0.82}, {"member": "InMe3", "note": "1.0 per nm²; C bonded to the surface's Ga at 1.98 Å, with 1 In–C bond much stretched, with 2 Ga–Cl bonds of the slab opened; its class is unchecked against measurements; its own record has a doubt", "rev-vdW-DF2": -0.88, "RPBE-D3": -0.93, "HSE06-D3": -1.32, "ωB97M-V": -1.27}]}]}